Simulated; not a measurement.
{"subject": "Segregation of Mg to the Σ5 (210)[001] symmetric tilt boundary of Mo (bcc)", "series": ["Guests at the Σ5 (210)[001] symmetric tilt boundary of Mo (bcc), in which the guest changes", "Mg at the grain boundaries of Mo (bcc), in which the boundary changes", "Mg at the Σ5 (210)[001] symmetric tilt boundary of bcc metals, in which the host changes"], "method": "Plane-wave PAW r²SCAN, at a cutoff of 450 eV, with no spin–orbit coupling, zero-point energy or entropy. The periodic cell has 146 sites and one guest for every 0.89 nm² of the boundary, 7.0 Å from its images. Its size is fixed, and its second boundary, whose atoms are held, is 13.1 Å away. The learned potential PET-MAD proposed forms at the boundary from 38 starts. r²SCAN relaxed 7 of those forms, mostly the likeliest to be lowest. The perfect crystal, in a cell of 128 sites, was searched likewise. The starts had the guest both on sites and in holes, and an atom that it replaces goes to the perfect crystal. A guest beside a vacancy wasn't tried, and a large one may lie lower there. Relaxations ran to 0.015 eV/Å, looser than the program's default, on 4 k-points with a Gaussian smearing of 0.25 eV. Each energy is a single point on 24 k-points, at a smearing of 0.15 eV, with a search for lower electronic states, extrapolated to no smearing. In those the program solves a few k-points and interpolates to the rest, which isn't its default, and the search's trials take a coarser mesh. The other cells' meshes are about as dense. The other methods are such single points on r²SCAN's lowest structures, scaled to their own volume of Mo: PBEsol (300 eV, lengths × 0.9932) and RPBE (300 eV, lengths × 1.008). Neighbours are an element's atoms up to 1.25 times as far as its nearest. A segregation energy is a form's energy less that of the guest's lowest form in the perfect crystal, so a negative one means that the boundary binds it. Whether the guest would dissolve or precipitate isn't tested.", "known_errors": "In our tests on 14 cases in metals, twice the area moved the lowest segregation energy by 0.04 eV on average (6% of the mean size, and at most 0.20 eV), and the change in the work of separation by 0.05 eV on average (5% of the mean size, and at most 0.39 eV). Harder searches on other potentials found a form over 0.05 eV lower, in the bulk or at the boundary, in none of 40 random cases, and on the faces in 1 of 40.", "lab_check": "This sort missed its lab check, of segregation energies in metals. Differences between guests' enthalpies in one metal were off by 0.43 eV, or 139% of their measured size. The median of three of our higher-energy boundaries stood for a polycrystal. Ours is the lowest site's energy at 0 K, while a measurement is made hot, and averages over many sites.", "clean_boundary": {"method": "r²SCAN", "crystal": "bcc", "sigma": 5, "disorientation_deg": 36.87, "energy_J_m2": 2.16, "excess_volume_A": 0.24, "work_of_separation_J_m2": 4.6, "roomiest_hole_radius_A": 2.07, "roomiest_hole_radius_in_the_bulk_A": 1.76, "repeat_in_coincidence_cells": 4, "found_by": "A search of 8,089 trials on interatomic potentials, ranked by the learned PET-MAD, varied the grains' slide, the boundary's number of atoms and its repeat, at the crystal's composition. r²SCAN relaxed the lowest candidates, and this is the lowest of those that ended soundly, or the simplest that ties with it. Another form lies within 3% of its energy."}, "in_the_perfect_crystal": [{"form": "in place of Mo", "r²SCAN": {"site_without_the_guest": {"neighbours": "14 Mo at a mean 2.91 Å", "Voronoi_volume_A3": 15.6}, "guest_to_neighbours_A": {"Mo": [2.78, 2.78, 2.78, 2.78, 2.78, 2.78, 2.78, 2.78, 3.12, 3.12, 3.12, 3.12, 3.12, 3.12]}, "guest_Voronoi_volume_A3": 16.1, "largest_move_of_the_host_A": 0.05, "guest_Bader_charge_e": 1.56}}], "at_the_boundary": [{"form": "in place of Mo, 1.4 Å from the plane (the roomiest site)", "such_places_per_nm2": 2.25, "r²SCAN": {"site_without_the_guest": {"neighbours": "15 Mo at a mean 3.06 Å", "Voronoi_volume_A3": 18.1}, "guest_to_neighbours_A": {"Mo": [2.87, 2.87, 2.88, 2.91, 3.02, 3.06, 3.09, 3.09, 3.1, 3.12, 3.15, 3.18, 3.2, 3.46, 3.46]}, "guest_Voronoi_volume_A3": 19.1, "largest_move_of_the_host_A": 0.15, "guest_Bader_charge_e": 1.56, "segregation_energy_eV": -0.64}}, {"form": "in place of Mo, 1.4 Å from the plane", "such_places_per_nm2": 2.25, "r²SCAN": {"site_without_the_guest": {"neighbours": "14 Mo at a mean 3.03 Å", "Voronoi_volume_A3": 17.8}, "guest_to_neighbours_A": {"Mo": [2.87, 2.87, 2.89, 2.91, 3.03, 3.06, 3.07, 3.08, 3.1, 3.12, 3.15, 3.19, 3.19, 3.45, 3.46]}, "guest_Voronoi_volume_A3": 19.1, "largest_move_of_the_host_A": 0.53, "guest_Bader_charge_e": 1.56, "segregation_energy_eV": -0.61}}, {"form": "in place of Mo, 1.5 Å from the plane", "such_places_per_nm2": 2.25, "r²SCAN": {"site_without_the_guest": {"neighbours": "14 Mo at a mean 3.02 Å", "Voronoi_volume_A3": 17.6}, "guest_to_neighbours_A": {"Mo": [2.87, 2.87, 2.88, 2.92, 2.99, 3.05, 3.09, 3.09, 3.12, 3.13, 3.15, 3.18, 3.21, 3.45, 3.47]}, "guest_Voronoi_volume_A3": 19.1, "largest_move_of_the_host_A": 0.79, "guest_Bader_charge_e": 1.56, "segregation_energy_eV": -0.57}}, {"form": "in place of Mo, 1.5 Å from the plane", "such_places_per_nm2": 2.25, "r²SCAN": {"site_without_the_guest": {"neighbours": "14 Mo at a mean 3.01 Å", "Voronoi_volume_A3": 17.5}, "guest_off_that_site_A": 0.34, "guest_to_neighbours_A": {"Mo": [2.87, 2.87, 2.89, 2.91, 3.01, 3.06, 3.08, 3.09, 3.1, 3.12, 3.15, 3.19, 3.2, 3.45, 3.47]}, "guest_Voronoi_volume_A3": 19.1, "largest_move_of_the_host_A": 1.18, "guest_Bader_charge_e": 1.56, "segregation_energy_eV": -0.55}}, {"form": "in place of Mo, 2.5 Å from the plane (the tightest site)", "such_places_per_nm2": 2.25, "r²SCAN": {"site_without_the_guest": {"neighbours": "13 Mo at a mean 2.85 Å", "Voronoi_volume_A3": 15.2}, "guest_to_neighbours_A": {"Mo": [2.65, 2.67, 2.67, 2.68, 2.77, 2.77, 2.85, 2.86, 2.97, 3.03, 3.1, 3.11, 3.19]}, "guest_Voronoi_volume_A3": 15.7, "largest_move_of_the_host_A": 0.16, "guest_Bader_charge_e": 1.54, "segregation_energy_eV": -0.04}}, {"form": "in place of Mo, on the plane", "such_places_per_nm2": 2.25, "r²SCAN": {"site_without_the_guest": {"neighbours": "9 Mo at a mean 2.75 Å", "Voronoi_volume_A3": 16.4}, "guest_to_neighbours_A": {"Mo": [2.58, 2.64, 2.64, 2.69, 2.75, 2.83, 2.86, 2.87, 3.11]}, "guest_Voronoi_volume_A3": 16.9, "largest_move_of_the_host_A": 0.19, "guest_Bader_charge_e": 1.51, "segregation_energy_eV": 0.03}}], "lowest_form": {"segregation_energy_eV": {"r²SCAN": -0.64, "PBEsol": -0.52, "RPBE": -0.59}, "agreement": "The methods agree on the sign. In r²SCAN, PBEsol and RPBE the boundary binds the guest. They span 0.12 eV, or 19% of the largest."}, "cohesion": {"method": "The cell is parted at the weakest cut that was found for the clean boundary (others may be as weak) by 13 Å of vacuum, with a dipole correction, and relaxed. The change in the work of separation is the guest's energy on the faces less that in its lowest form at the boundary (Rice and Wang's measure), so a positive one strengthens it and a negative one embrittles it. This is ideal brittle parting, with no plasticity, and it matters only as far as the guest gathers there. r²SCAN relaxed 6 of the potential's forms on the faces. Some places that would also draw an added Mo atom out of the perfect crystal aren't counted for an added guest.", "lab_check": "This sort passed its lab check, of the sign of a guest's effect on cohesion in metals. Most of those measurements are loose, and the size of the change is unchecked.", "with_the_guest_in_its_lowest_form_on_or_just_under_either_face": {"form": "in place of Mo, 0.4 Å beyond the outermost plane of a face", "r²SCAN": {"site_without_the_guest": {"neighbours": "7 Mo at a mean 2.77 Å"}, "guest_off_that_site_A": 0.56, "guest_to_neighbours_A": {"Mo": [2.88, 2.88, 2.95, 2.96, 3.16, 3.16, 3.18, 3.41]}, "largest_move_of_the_host_A": 0.08, "guest_Bader_charge_e": 1.27, "change_in_work_function_eV": -0.08, "segregation_energy_eV": -2.25}, "change_in_work_of_separation_eV_per_guest": {"r²SCAN": -1.61, "PBEsol": -1.81, "RPBE": -1.51}, "at_this_coverage": {"r²SCAN": {"J_m2": -0.29, "percent_of_the_clean_work": -6.3}}, "agreement": "The methods agree on the sign. In r²SCAN, PBEsol and RPBE it lowers the work of separation of the boundary. They span 0.30 eV, or 17% of the largest."}, "with_the_guest_left_where_that_cut_finds_it": {"form": "in place of Mo, 0.8 Å beneath the outermost plane of a face, though open to the vacuum", "r²SCAN": {"site_without_the_guest": {"neighbours": "10 Mo at a mean 2.86 Å"}, "guest_off_that_site_A": 0.5, "guest_to_neighbours_A": {"Mo": [2.86, 2.86, 2.9, 2.9, 3.07, 3.08, 3.14, 3.14, 3.4, 3.43]}, "largest_move_of_the_host_A": 0.14, "guest_Bader_charge_e": 1.43, "change_in_work_function_eV": -0.07, "segregation_energy_eV": -1.33}, "change_in_work_of_separation_eV_per_guest": {"r²SCAN": -0.69, "PBEsol": -0.81, "RPBE": -0.66}, "at_this_coverage": {"r²SCAN": {"J_m2": -0.12, "percent_of_the_clean_work": -2.7}}, "agreement": "The methods agree on the sign. In r²SCAN, PBEsol and RPBE it lowers the work of this parting, which isn't the easiest. They span 0.15 eV, or 19% of the largest."}}, "structure": {"about": "The lowest form at the boundary, relaxed in r²SCAN, in Å, from the guest outwards. The boundary is normal to z.", "cell": [[12.603, 0.0, 0.0], [0.0, 7.045, 0.0], [0.0, 0.0, 26.192]], "atoms": "Mg 0.00 0.00 0.00; Mo 1.64 2.35 0.16; Mo -1.62 2.37 0.17; Mo -1.67 -2.04 -1.17; Mo 1.70 -2.03 -1.21; Mo 1.26 -2.39 1.34; Mo -1.58 0.79 -2.50; Mo 1.60 0.79 -2.52; Mo -1.38 -2.38 1.41; Mo -3.09 0.06 -0.29; Mo 3.11 0.06 -0.30; Mo -0.01 2.23 2.23; Mo 1.62 0.09 2.74; Mo -1.64 0.11 2.75; Mo 0.01 2.92 -1.85; Mo 0.01 -1.28 -3.21; Mo -0.01 -1.95 3.64; Mo 3.12 2.26 2.22; Mo -3.13 2.26 2.22; Mo 3.74 -2.35 1.09; Mo -3.85 -2.32 1.14; Mo -3.17 2.92 -1.89; Mo -3.13 -1.29 -3.27; Mo 3.19 2.92 -1.90; Mo 3.16 -1.30 -3.28; Mo 0.01 1.51 -4.65; Mo -0.02 0.81 4.94; Mo 3.10 -2.00 3.58; Mo -3.14 -1.99 3.61; Mo 4.75 2.23 0.12; Mo -4.75 2.24 0.12; Mo -4.74 -1.99 -1.30; Mo 4.75 -1.99 -1.31; Mo 1.54 2.94 4.25; Mo -1.57 2.94 4.26; Mo 4.76 0.01 2.58; Mo -4.72 0.78 -2.56; Mo -4.78 0.02 2.60; Mo 4.74 0.78 -2.57; Mo -1.56 -3.43 -3.96; Mo 1.59 -3.43 -3.97; Mo -1.56 -0.60 -5.35; Mo 1.59 -0.60 -5.36; Mo -3.14 1.51 -4.66; Mo 3.16 1.51 -4.67; Mo 3.13 0.79 4.88; Mo -3.16 0.80 4.90; Mo 1.56 -1.29 5.64; Mo -1.59 -1.29 5.65; Mo -6.29 0.11 -0.34; Mo 0.02 -2.70 -6.06; Mo 6.26 -2.38 0.86; Mo 4.70 2.92 4.21; Mo -4.73 2.92 4.21; Mo 6.30 2.29 2.18; Mo -4.71 -3.43 -4.01; Mo 4.74 -3.43 -4.03; Mo -4.71 -0.60 -5.40; Mo -6.30 2.92 -1.93; Mo -6.29 -1.29 -3.30; Mo 4.74 -0.60 -5.42; Mo -0.02 -3.42 6.37; Mo -1.56 2.23 -6.73; Mo 1.59 2.23 -6.75; Mo 1.56 1.51 7.03; Mo -3.13 -2.71 -6.09; Mo -1.59 1.51 7.04; Mo 3.16 -2.71 -6.10; Mo 4.72 -1.29 5.58; Mo 6.29 -2.02 3.43; Mo -4.75 -1.29 5.59; Mo 0.02 0.09 -7.46; Mo -0.02 -0.60 7.77; Mo 3.14 -3.43 6.32; Mo -3.17 -3.43 6.34; Mo 6.28 0.78 4.83; Mo -6.29 1.50 -4.71; Mo -3.14 0.10 -7.48; Mo 3.17 0.09 -7.50; Mo 3.13 -0.60 7.71; Mo -3.17 -0.59 7.73; Mo 4.71 1.51 6.99; Mo -1.56 -1.99 -8.19; Mo -4.71 2.23 -6.80; Mo 1.59 -1.99 -8.20; Mo -4.74 1.52 7.00; Mo 4.74 2.23 -6.82; Mo 1.56 -2.71 8.45; Mo -1.59 -2.71 8.46; Mo -6.29 -2.71 -6.12; Mo 0.01 2.93 -8.83; Mo -0.02 2.23 9.16; Mo 6.29 -3.43 6.28; Mo -1.56 0.79 -9.44; Mo 1.57 0.79 -9.47; Mo -4.71 -1.98 -8.23; Mo 4.75 -1.98 -8.26; Mo -6.29 0.09 -7.53; Mo -3.11 2.93 -8.86; Mo 3.15 2.92 -8.88; Mo 3.13 2.23 9.10; Mo -3.17 2.24 9.13; Mo 6.29 -0.60 7.68; Mo 1.55 0.09 9.85; Mo -1.59 0.10 9.87; Mo 4.71 -2.70 8.41; Mo -4.74 -2.70 8.42; Mo 0.04 -1.30 -10.42; Mo -4.66 0.80 -9.56; Mo 4.73 0.82 -9.65; Mo -0.02 -1.98 10.61; Mo 4.71 0.10 9.80; Mo -4.74 0.10 9.82; Mo -3.16 -1.27 -10.45; Mo 3.20 -1.25 -10.49; Mo 3.13 -1.99 10.55; Mo -3.17 -1.98 10.57; Mo 6.28 2.24 9.07; Mo -6.28 2.92 -8.90; Mo -1.55 -3.42 -10.88; Mo 1.56 -3.47 -10.89; Mo -0.12 1.17 -11.63; Mo 1.57 2.93 11.23; Mo -1.60 2.93 11.24; Mo -0.01 0.82 11.99; Mo -2.69 1.16 -11.79; Mo 2.36 1.08 -11.92; Mo 3.15 0.80 11.82; Mo 6.29 -1.21 -10.52; Mo -4.68 -3.46 -10.89; Mo -3.22 0.81 11.90; Mo 4.72 -3.50 -10.91; Mo 6.29 -1.99 10.52; Mo 4.72 2.93 11.18; Mo -4.76 2.94 11.20; Mo 1.52 -1.25 12.83; Mo -1.57 -1.21 12.86; Mo -5.19 1.16 -12.06; Mo 4.85 1.17 -12.21; Mo 6.28 0.79 11.78; Mo 0.00 -3.50 -12.94; Mo 4.69 -1.30 12.76; Mo -4.71 -1.27 12.79; Mo -3.19 -3.46 -12.96; Mo 3.17 -3.47 -12.96; Mo 6.28 -3.42 -12.97"}, "run_times": ["relaxations with the learned potential PET-MAD, which propose the guest's sites, 3 runs (128 to 146 atoms): 97 to 150 s each on 16 vCPUs (AMD EPYC).", "r²SCAN relaxation, 17 runs (128 to 146 atoms): 177 to 1,948 s each on 8 vCPUs (AMD EPYC, AMD EPYC 9755, Intel Xeon).", "r²SCAN single point, with a search for lower electronic states, in the DFT code, 7 runs (128 to 146 atoms): 340 to 1,377 s each on 16 vCPUs (AMD EPYC, Intel Xeon).", "r²SCAN single point, with a search for lower electronic states, in the DFT code, 2 runs (128 to 146 atoms): 39 to 79 s each on one H100.", "PBEsol stresses of the perfect crystal, for its lattice, in the DFT code (1 atoms): 5 s on 16 vCPUs (AMD EPYC).", "PBEsol single point, with a search for lower electronic states, in the DFT code, 3 runs (128 to 146 atoms): 26 to 36 s each on one H100.", "PBEsol single point, with a search for lower electronic states, in the DFT code, 2 runs (128 to 146 atoms): 144 to 521 s each on 16 vCPUs (AMD EPYC).", "RPBE stresses of the perfect crystal, for its lattice, in the DFT code (1 atoms): 4 s on 16 vCPUs (AMD EPYC).", "RPBE single point, with a search for lower electronic states, in the DFT code, 3 runs (128 to 146 atoms): 25 to 26 s each on one H200.", "RPBE single point, with a search for lower electronic states, in the DFT code, 2 runs (128 to 146 atoms): 100 to 529 s each on 16 vCPUs (AMD EPYC, Intel Xeon).", "r²SCAN single point, with a search for lower electronic states, in the DFT code (146 atoms): 43 s on one H200.", "PBEsol single point, with a search for lower electronic states, in the DFT code, 2 runs (146 atoms): 21 to 32 s each on one H200.", "r²SCAN relaxation (146 atoms): 13 s on one H200.", "r²SCAN relaxation, 8 runs (146 to 147 atoms): 186 to 556 s each on 16 vCPUs (AMD EPYC, Intel Xeon).", "r²SCAN single point, with a search for lower electronic states, in the DFT code, in which at least one calculation stopped for want of memory, 3 runs: 124 to 163 s each on 16 vCPUs (AMD EPYC, AMD EPYC 9R45).", "r²SCAN single point, with a search for lower electronic states, in the DFT code, 3 runs (146 atoms): 1,203 to 1,546 s each on 32 vCPUs (AMD EPYC 9755, Intel Xeon).", "RPBE single point, with a search for lower electronic states, in the DFT code, 2 runs (146 atoms): 30 to 35 s each on one H100."]}